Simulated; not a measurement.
{"material": "Fm-3m HfN(100) on Fm-3m MgO(100)", "family": "metals on semiconductors and insulators", "design": {"substrate": "MgO", "film": "HfN", "fit": 1}, "method": "One abrupt interface between two stoichiometric slabs in vacuum, at 0 K, with the film strained to the substrate. Indices are on the axes of each space group's standard setting. Each crystal was relaxed beforehand in r²SCAN+rVV10 in VASP. The learned potential PET-MAD ranked its faces and endings, and with D3 chose the arrangement, and but for magnetic metals and some other magnets set the film's thinning and inner displacements and each slab's far face, which DFT holds as they are. r²SCAN+rVV10 in our DFT code (PAW, 480 eV, dipole correction) relaxed up to 6 Å on each side of the interface, and the same atoms of each slab alone, for up to three pairs of endings. The values are those of the pair with the highest work of separation less the cost of its two cuts, which is the potential's less what the bare slabs gain in DFT. Band edges are those of the unstrained bulk crystals in HSE06, plus any spin–orbit shift from r²SCAN in VASP, lined up by the atoms' potentials in each slab's middle, and followed to the interface along any field there.", "check_against_measurements": {"summary": "The barriers were compared with published measurements on 249 pairs, whatever face was measured and with a pair's two barriers related by its measured gap, and were 0.45 eV off for electrons and 0.53 for holes (root mean square), with the largest misses on wide gaps. Their differences between two substrates under one metal beat predicting none, though for electrons only narrowly without the gaps of over 5 eV, but those between two metals on one substrate didn't: they were 0.44 eV off against 0.38, though 70% of those measured at 0.2 eV or more had the right sign. The works were compared with those of 62 pairs, mostly from liquid drops on ceramics or glass and then raised by 28% (the median by which the solid metals' calculated surface energies exceed their liquids' measured surface tensions), and were 0.76 J/m² too high on average, most of all on nitrides, SiC and diamond, and their differences were worse than predicting none (1.04 against 0.54 J/m²). The dipole is unchecked. Where two metals' barriers were calculated to differ by 0.65 eV or more, the measured difference was typically a third of that, so a ranking of metals is the calculation's, and may not hold in real contacts. The 25 electron barriers that were calculated at 0.6 eV or less, with 1.5 eV or more for holes, were 0.5 eV too low on average. About a fifth of the library was added after this comparison: most of its magnets, ordered alloys and semimetals, every crystal of over 24 atoms, and those with Pr, Nd or a noble gas. Eleven electron barriers with those metals, seven of them Cr's, were then 0.77 eV off, or 0.43 without Cr on BN, which was 2.2 eV too low. Three more were stopped unfinished.", "properties": {"electron barrier": {"bar": "missed, with an error in a change of substrate of 0.63 eV, against a bar of 0.40 and 1.31 for predicting no change", "least_change_taken_as_resolved": "0.65 eV"}, "hole barrier": {"bar": "missed, with an error in a change of substrate of 0.80 eV, against a bar of 0.40 and 1.71 for predicting no change", "least_change_taken_as_resolved": "0.8 eV"}}, "failed": {"a barrier's change between two metals on one substrate": "an error of 0.44 eV, against a bar of 0.40 and 0.38 for predicting no change", "work of separation": "an error in a change of 1.04 J/m², against a bar of 0.45 and 0.54 for predicting no change"}}, "known_limit": "Against measurements of liquid metals on crystals with a gap, this method's works of separation did worse than predicting no change. They are those of ideal, clean faces, and can be many times the measured ones, above all on diamond, SiC and nitrides. Our DFT code often warns that a k-mesh, which is shifted off Γ, lacks the crystal's symmetry. For 107 bulk crystals with that warning, the HSE06 gaps were within 0.1 eV of VASP's. Its effect on the slabs is untested.", "warnings": ["Nothing tests how far the two crystals would react in time, or whether this interface could be grown. Other faces, endings or oxygen contents can give very different values."], "caution": "Some of these results are doubtful; see the notes after them.", "substrate": {"formula": "MgO", "space_group": "Fm-3m", "lattice_lengths_A": [4.185, 4.185, 4.185], "face": "(100)", "cells_in_the_ending": 1, "outer_planes_before_relaxing": "MgO, MgO at 2.1 Å", "on_the_relaxed_bare_face": "each element's outermost atom lies at a depth of 0.0 Å for O and 0.0 Å for Mg", "hse06_gap_eV": 6.69, "r2scan_rvv10_gap_without_spin_orbit_coupling_eV": 5.78, "spin_orbit_coupling_included": false, "bare_ionisation_energy_eV": 6.3, "bare_electron_affinity_eV": -0.39}, "film": {"formula": "HfN", "space_group": "Fm-3m", "lattice_lengths_A": [4.514, 4.514, 4.514], "face": "(100)", "cells_in_the_ending": 1, "outer_planes_before_relaxing": "HfN, HfN at 2.3 Å", "on_the_relaxed_bare_face": "each element's outermost atom lies at a depth of 0.0 Å for N and 0.2 Å for Hf", "note": "The lattice lengths are the unstrained crystal's, and the bare levels the strained film's.", "bare_work_function_eV": 2.25}, "fit": "4 cells of HfN(100) on 5 of MgO(100), with [01-1] along [01-3], in 43.8 Å² and 138 atoms; the film is strained by +3.6% and +3.6% in the plane and −1.0% along its normal", "values": {"electron_barrier_eV": 1.89, "hole_barrier_eV": 4.8, "work_of_separation_J_per_m2": 0.73, "shortest_distance_across_A": 2.36, "interface_dipole_eV": 0.75}, "standard_errors": {}, "definitions": {"electron_barrier_eV": "The substrate's conduction edge less the Fermi level.", "hole_barrier_eV": "The Fermi level less the substrate's valence edge.", "work_of_separation_J_per_m2": "The energy to part the interface into two relaxed slabs, with the film still strained.", "shortest_distance_across_A": "The shortest distance between an atom of the substrate and one of the film.", "interface_dipole_eV": "How far joining raises the film's levels against the substrate's, from where a common vacuum level puts them."}, "search": ["the learned potential PET-MAD, with D3's dispersion, relaxed 32 placings, and has a work of separation of 0.66 J/m² for this one", "MgO ends, before relaxing and in one cell of its face, in MgO, MgO at 2.1 Å", "HfN ends, before relaxing and in one cell of its face, in HfN, HfN at 2.3 Å"], "other_endings": [], "bonding": "shortest distance across 2.36 Å (N–Mg, the film's atom first); contacts within 1.17 times their covalent radii and 0.7 Å of both atoms' shortest: N–Mg 2.3 per nm² at 2.36 Å, Hf–O 4.6 per nm² at 2.74–2.75 Å, Hf–Mg 11.4 per nm² at 3.11–3.53 Å", "structure": {"cell_A": [[2.959, 5.918, 0.0], [-5.918, 2.959, 0.0], [0.0, 0.0, 44.8]], "symbols": "Mg O Mg O Mg O Mg O Mg O Mg O Mg O Mg O Mg O Mg O Mg O Mg O Mg O Mg O Mg O Mg O Mg O Mg O Mg O Mg O Mg O Mg O Mg O Mg O Mg O Mg O Mg O Mg O Mg O Mg O Mg O Mg O Mg O Mg O Mg O Mg O Mg O Mg O Mg O Mg O Mg O Mg O Mg O Mg O Mg O Hf N Hf N Hf N Hf N Hf N Hf N Hf N Hf N Hf N Hf N Hf N Hf N Hf N Hf N Hf N Hf N Hf N Hf N Hf N Hf N Hf N Hf N Hf N Hf N", "substrate_atoms": 90, "positions_from_the_learned_potential_A": [[-2.96, 2.96, 7.04], [-1.48, 4.44, 7.02], [-1.48, 4.44, 9.13], [-2.96, 2.96, 9.14], [-0.0, 5.92, 11.22], [-1.48, 4.44, 11.24], [-1.48, 4.44, 13.32], [-2.96, 5.92, 13.32], [-2.96, 2.96, 15.41], [-1.48, 4.44, 15.41], [-1.48, 4.44, 17.51], [-0.0, 2.96, 17.51], [-2.96, 2.96, 19.59], [-1.47, 4.43, 19.6], [-1.49, 4.41, 21.69], [-2.96, 2.97, 21.71], [-2.98, 2.93, 24.04], [-1.41, 4.37, 23.94], [-2.96, 5.92, 7.04], [-1.48, 7.4, 7.02], [-1.48, 7.4, 9.13], [-2.96, 5.92, 9.14], [-2.96, 2.96, 11.22], [-1.48, 7.4, 11.24], [-1.48, 7.4, 13.32], [-2.96, 8.88, 13.32], [-2.96, 5.92, 15.41], [-1.48, 7.4, 15.41], [-1.48, 7.4, 17.51], [-0.0, 5.92, 17.51], [-2.95, 5.92, 19.6], [-1.48, 7.4, 19.6], [-1.47, 7.42, 21.7], [-2.93, 5.9, 21.7], [-2.91, 5.97, 23.8], [-1.52, 7.44, 23.8], [2.96, 5.92, 7.04], [-4.44, 4.44, 7.02], [-4.44, 4.44, 9.13], [2.96, 5.92, 9.14], [-2.96, 5.92, 11.22], [-4.44, 4.44, 11.24], [-4.44, 4.44, 13.32], [0.0, 2.96, 13.32], [0.0, 0.0, 15.41], [-4.44, 4.44, 15.41], [-4.44, 4.44, 17.51], [-2.96, 2.96, 17.51], [0.0, 0.01, 19.6], [-4.43, 4.44, 19.59], [-4.41, 4.44, 21.69], [0.02, 0.03, 21.68], [-0.05, 0.03, 23.74], [-4.39, 4.52, 23.95], [-0.0, 2.96, 7.04], [1.48, 4.44, 7.02], [1.48, 4.44, 9.13], [-0.0, 2.96, 9.14], [2.96, 5.92, 11.22], [1.48, 4.44, 11.24], [1.48, 4.44, 13.32], [0.0, 5.92, 13.32], [0.0, 2.96, 15.41], [1.48, 4.44, 15.41], [1.48, 4.44, 17.51], [-2.96, 5.92, 17.51], [0.0, 2.95, 19.6], [1.49, 4.44, 19.6], [1.49, 4.43, 21.66], [0.0, 2.94, 21.69], [0.05, 2.95, 23.77], [1.5, 4.44, 23.64], [-0.0, 5.92, 7.04], [-1.48, 1.48, 7.02], [-1.48, 1.48, 9.13], [-0.0, 5.92, 9.14], [-0.0, 2.96, 11.22], [-1.48, 1.48, 11.24], [-1.48, 1.48, 13.32], [-2.96, 2.96, 13.32], [0.0, 5.92, 15.41], [-1.48, 1.48, 15.41], [-1.48, 1.48, 17.51], [2.96, 5.92, 17.51], [-0.01, 5.92, 19.6], [-1.49, 1.48, 19.6], [-1.51, 1.49, 21.7], [-0.03, 5.91, 21.67], [0.0, 5.86, 23.72], [-1.53, 1.43, 23.8], [-3.23, 2.94, 37.61], [-2.49, 8.12, 37.78], [-2.49, 8.12, 35.48], [-3.23, 2.94, 35.51], [-3.23, 2.94, 33.25], [-2.49, 8.12, 33.25], [-2.49, 8.11, 31.01], [-3.23, 2.93, 31.03], [-3.23, 2.95, 28.78], [-2.49, 8.1, 28.78], [-2.47, 8.0, 26.7], [-3.21, 2.92, 26.44], [-1.75, 5.9, 37.61], [-3.97, 5.16, 37.78], [-3.97, 5.16, 35.48], [-1.75, 5.9, 35.51], [-1.75, 5.9, 33.25], [-3.97, 5.16, 33.25], [-3.98, 5.15, 31.0], [-1.75, 5.9, 31.04], [-1.77, 5.88, 28.8], [-3.98, 5.15, 28.75], [-4.1, 5.08, 26.62], [-1.78, 5.91, 26.53], [-0.27, 1.46, 37.61], [0.47, 6.64, 37.78], [0.46, 6.64, 35.48], [-0.27, 1.46, 35.51], [-0.27, 1.46, 33.25], [0.47, 6.64, 33.25], [0.47, 6.64, 31.01], [-0.28, 1.46, 31.05], [-0.26, 1.47, 28.81], [0.48, 6.64, 28.78], [0.59, 6.68, 26.7], [-0.27, 1.43, 26.55], [1.21, 4.42, 37.61], [-1.01, 3.68, 37.78], [-1.01, 3.68, 35.48], [1.21, 4.42, 35.51], [1.21, 4.42, 33.25], [-1.01, 3.68, 33.25], [-1.02, 3.69, 31.0], [1.21, 4.42, 31.04], [1.19, 4.4, 28.79], [-1.02, 3.68, 28.75], [-1.05, 3.84, 26.62], [1.18, 4.43, 26.54]], "relaxed_positions_A": [[-2.96, 2.96, 7.04], [-1.48, 4.44, 7.02], [-1.48, 4.44, 9.13], [-2.96, 2.96, 9.14], [-0.0, 5.92, 11.22], [-1.48, 4.44, 11.24], [-1.48, 4.44, 13.32], [-2.96, 5.92, 13.32], [-2.96, 2.96, 15.41], [-1.48, 4.44, 15.41], [-1.48, 4.44, 17.51], [0.0, 2.96, 17.51], [-2.97, 2.96, 19.6], [-1.48, 4.43, 19.61], [-1.5, 4.4, 21.72], [-2.97, 2.97, 21.73], [-3.0, 2.94, 24.07], [-1.43, 4.36, 23.94], [-2.96, 5.92, 7.04], [-1.48, 7.4, 7.02], [-1.48, 7.4, 9.13], [-2.96, 5.92, 9.14], [-2.96, 2.96, 11.22], [-1.48, 7.4, 11.24], [-1.48, 7.4, 13.32], [-2.96, 8.88, 13.32], [-2.96, 5.92, 15.41], [-1.48, 7.4, 15.41], [-1.48, 7.4, 17.51], [0.0, 5.92, 17.51], [-2.95, 5.92, 19.61], [-1.49, 7.4, 19.61], [-1.48, 7.43, 21.72], [-2.94, 5.9, 21.72], [-2.93, 5.97, 23.81], [-1.55, 7.45, 23.86], [2.96, 5.92, 7.04], [-4.44, 4.44, 7.02], [-4.44, 4.44, 9.13], [2.96, 5.92, 9.14], [-2.96, 5.92, 11.22], [-4.44, 4.44, 11.24], [-4.44, 4.44, 13.32], [0.0, 2.96, 13.32], [0.0, 0.0, 15.41], [-4.44, 4.44, 15.41], [-4.44, 4.44, 17.51], [-2.96, 2.96, 17.51], [-0.0, 0.01, 19.61], [-4.44, 4.44, 19.61], [-4.42, 4.44, 21.72], [0.0, 0.04, 21.7], [-0.08, 0.04, 23.75], [-4.4, 4.51, 23.95], [-0.0, 2.96, 7.04], [1.48, 4.44, 7.02], [1.48, 4.44, 9.13], [-0.0, 2.96, 9.14], [2.96, 5.92, 11.22], [1.48, 4.44, 11.24], [1.48, 4.44, 13.32], [0.0, 5.92, 13.32], [0.0, 2.96, 15.41], [1.48, 4.44, 15.41], [1.48, 4.44, 17.51], [-2.96, 5.92, 17.51], [-0.01, 2.95, 19.61], [1.48, 4.44, 19.61], [1.48, 4.43, 21.68], [-0.01, 2.93, 21.71], [0.04, 2.94, 23.78], [1.49, 4.44, 23.67], [-0.0, 5.92, 7.04], [-1.48, 1.48, 7.02], [-1.48, 1.48, 9.13], [-0.0, 5.92, 9.14], [-0.0, 2.96, 11.22], [-1.48, 1.48, 11.24], [-1.48, 1.48, 13.32], [-2.96, 2.96, 13.32], [0.0, 5.92, 15.41], [-1.48, 1.48, 15.41], [-1.48, 1.48, 17.51], [2.96, 5.92, 17.51], [-0.01, 5.92, 19.61], [-1.49, 1.48, 19.61], [-1.52, 1.49, 21.72], [-0.04, 5.91, 21.7], [-0.02, 5.85, 23.74], [-1.57, 1.43, 23.85], [-3.21, 2.94, 37.57], [-2.47, 8.11, 37.74], [-2.47, 8.12, 35.44], [-3.21, 2.94, 35.47], [-3.21, 2.94, 33.22], [-2.47, 8.12, 33.22], [-2.45, 8.1, 30.97], [-3.2, 2.94, 31.03], [-3.2, 2.94, 28.78], [-2.47, 8.11, 28.75], [-2.41, 7.99, 26.66], [-3.16, 2.94, 26.42], [-1.73, 5.9, 37.57], [-3.95, 5.15, 37.74], [-3.95, 5.16, 35.44], [-1.73, 5.89, 35.47], [-1.73, 5.9, 33.22], [-3.95, 5.16, 33.22], [-3.96, 5.14, 30.96], [-1.73, 5.9, 31.03], [-1.73, 5.9, 28.79], [-3.95, 5.16, 28.73], [-4.07, 5.08, 26.61], [-1.75, 5.9, 26.51], [-0.25, 1.46, 37.57], [0.49, 6.63, 37.74], [0.49, 6.64, 35.44], [-0.25, 1.46, 35.47], [-0.25, 1.46, 33.22], [0.49, 6.64, 33.22], [0.5, 6.65, 30.96], [-0.25, 1.46, 31.04], [-0.24, 1.46, 28.79], [0.51, 6.63, 28.75], [0.65, 6.71, 26.66], [-0.23, 1.45, 26.52], [1.23, 4.42, 37.57], [-0.99, 3.68, 37.74], [-0.99, 3.68, 35.44], [1.23, 4.42, 35.47], [1.23, 4.42, 33.22], [-0.99, 3.68, 33.22], [-1.0, 3.69, 30.96], [1.23, 4.42, 31.04], [1.23, 4.41, 28.79], [-0.98, 3.69, 28.73], [-1.02, 3.84, 26.61], [1.23, 4.42, 26.55]], "largest_force_eV_per_A": 0.024}, "notes_on_the_results": {"warnings": ["The slab of MgO carries a field, by which its levels are put 0.19 eV lower at the interface than in its middle. The values are less sure for that."]}, "run_times": ["structure search with the learned potential PET-MAD and D3 (138 atoms): 206 s on 16 vCPUs (Intel Xeon).", "r²SCAN+rVV10 potentials and edges of a bulk crystal in our DFT code (2 atoms): 6 s on 16 vCPUs (Intel Xeon).", "HSE06 band edges of a bulk crystal in our DFT code (2 atoms): 4 s on 16 vCPUs (AMD EPYC).", "r²SCAN+rVV10 relaxation of a slab in our DFT code (138 atoms): 3,851 s on 16 vCPUs (Intel Xeon).", "r²SCAN+rVV10 single point of a slab in our DFT code, 3 runs (48 to 138 atoms): 28 to 818 s each on 16 vCPUs (AMD EPYC, Intel Xeon).", "r²SCAN+rVV10 relaxation of a slab in our DFT code, 2 runs (48 to 90 atoms): 85 to 143 s each on 16 vCPUs (Intel Xeon)."]}